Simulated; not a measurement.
{"title": "Ordered monolayers of R–SiMe₂(NMe₂) (R = butyl) on β-Si₃N₄(0001) with 6.0 OH and 6.0 NH per nm²", "method": "Plane-wave PAW DFT in VASP 6.6.1, at 0 K with no vibrations. rev-vdW-DF2 relaxed the structures, and r²SCAN+rVV10, optB88-vdW and BEEF-vdW are single points on those. The three vdW-DFs use VASP's recommended PAW datasets at 500 eV, and r²SCAN+rVV10 harder ones at 600 eV. The single points have real-space projectors, a dipole correction and on a metal a finer mesh of k-points than the relaxations. Smearing is Gaussian, of 0.15 eV on a metal and otherwise 0.03, and energies are extrapolated to none. At each density, rigid molecules with extended chains were packed from random starts, the learned potential PET-MAD-S with D3 relaxed and varied the best of those, and DFT relaxed the lowest few. The free molecule is the lowest of up to four conformers, with its chain extended.", "known_errors": "This kind of calculation missed our marks against measured monolayers, each of which was compared at its measured density, or else at the one with the lowest energy per molecule. For 33 layers the change of work function was off by 0.5 to 0.6 eV (69 to 87%, by the functional), mostly too negative, which is about as poor as guessing one value. Only 8 of those were measured from a clean face, and there rev-vdW-DF2 was off by 0.4 eV (56%). The tilts of 22 were off by 23° (109%), mostly too large. The thicknesses of 13 were off by 18%, and the densities of 18 by 19%, both mostly too small. The energies are unchecked. A second, harder search of 55 random layers found a packing over 0.1 eV lower for 3 of them, by up to 0.3 eV (16%). It moved their changes of work function, which depend strongly on the packing, by about 0.14 eV (12%) on average, and by up to 1.6 eV. Finer k-points moved 16 layers' energies by at most 0.02 eV (0.3% on average). The layer is a perfect crystal with at most three molecules in its cell, on a flat face. So small a cell can space the heads unevenly, which overstates a layer's crowding. A real layer has disordered chains, domains and pinholes, and may rebuild the face, as thiolates do on Cu, Ag and Au by binding adatoms. The search started from the stated form of the head, with acidic protons free to move, so another form may be lower. No barrier to forming the layer, or to its falling apart, was calculated. The energies leave out the entropy that a gas loses on binding, and any solvent, so they don't by themselves say which density forms. ", "face": {"name": "β-Si₃N₄(0001) with 6.0 OH and 6.0 NH per nm²", "made": "The slab was cut from the bulk crystal, with five atomic planes. Its lowest layers are held at the bulk's places, and their cut bonds are capped with H. Its top was annealed with the learned potential PET-MAD-S 1.6, and r²SCAN+rVV10 then chose among several forms. It keeps the lattice constants of r²SCAN+rVV10, and was relaxed again in each layer's own cell.", "caveat": "The crystal's own narrow channels run straight through the slab, to its held back. Its lowest empty level lies at its back.", "known_error": "The values are for the face as it was prepared, unless a doubt says otherwise."}, "molecule": {"formula": "C₈H₂₁NSi", "smiles": "CN(C)[Si](C)(C)CCCC", "R": "butyl"}, "equation": "O–H* + R–SiMe₂(NMe₂) → O–SiMe₂R* + HNMe₂", "notation": "* marks what is on the face, and a negative energy is downhill from the clean face and the gas. A tilt is from the face's normal, and the thickness runs from the clean face's highest atom to each molecule's highest, both other than H, and is averaged over the cell's molecules. The change of work function is that of the vacuum level over the face, against that under the slab. It leaves out band bending.", "layers": [{"molecules_per_nm²": 2.0, "area_per_molecule_Å²": 50.0, "molecules_in_the_cell": 1, "k_points": "3×3", "energy_per_area_in_rev-vdW-DF2_eV_per_nm²": -2.2, "tilt_of_each_tail_degrees": [43], "thickness_Å": 5.1, "gauche_bonds_within_the_cell's_tails": 0, "each_molecule's_bonds_to_the_face_Å": ["Si–O 1.68"], "packings_relaxed_with_the_potential": 70, "DFT's_other_packings_above_it_eV_per_molecule": [0.04, 0.07]}], "structure_of_one_layer": {"molecules_per_nm²": 2.0, "cell_Å": [[6.579, 3.798, 0.0], [-6.579, 3.798, 0.0], [0.0, 0.0, 36.0]], "atoms_Å": ["Si 1.52 2.21 2.20 held", "H 1.97 1.46 1.00 held", "Si 3.91 4.01 2.20 held", "H 4.33 4.77 1.00 held", "Si 1.15 5.18 2.20 held", "H 0.28 5.16 1.00 held", "N 2.19 3.80 2.20 held", "N -0.20 2.39 2.20 held", "H -0.66 2.73 1.36 held", "N -1.97 6.22 2.20 held", "H -2.03 5.66 1.36 held", "N -4.41 2.78 2.20 held", "H -3.89 3.00 1.36 held", "Si -1.52 5.39 3.65 held", "Si -3.91 3.59 3.65 held", "Si -1.15 2.42 3.65 held", "N -2.19 3.80 3.65 held", "N 0.20 5.20 3.65 held", "N 1.97 1.37 3.65 held", "N 4.41 4.82 3.65 held", "Si 1.51 2.21 5.12", "Si 3.92 4.00 5.11", "Si 1.15 5.18 5.11", "N 2.20 3.80 5.14", "N -0.22 2.40 5.12", "N -1.97 6.21 5.11", "N -4.40 2.79 5.11", "Si -1.51 5.39 6.58", "Si -3.92 3.59 6.59", "Si -1.16 2.41 6.59", "N -2.20 3.80 6.69", "N 0.21 5.20 6.56", "N 1.95 1.38 6.58", "N 4.43 4.79 6.58", "Si 1.53 2.20 8.06", "Si 3.88 4.03 8.06", "Si 1.14 5.15 8.04", "N 2.18 3.79 8.19", "N -0.18 2.41 8.04", "H -0.46 3.20 8.65", "N -2.02 6.24 8.01", "H -2.52 5.59 8.64", "N -4.43 2.72 7.97", "H -3.89 2.93 8.80", "O 2.09 1.35 9.35", "O 4.39 4.87 9.39", "H -1.29 1.45 9.21", "O 0.13 5.11 9.36", "H -0.61 5.75 9.23", "Si -4.48 5.07 11.03", "C -5.91 3.99 11.57", "C -4.57 6.81 11.73", "C -2.84 4.26 11.46", "C -2.84 3.54 12.82", "C -1.47 3.01 13.22", "C -1.51 2.12 14.47", "H -6.87 4.35 11.17", "H -5.77 2.95 11.23", "H -5.99 3.97 12.67", "H -5.48 7.34 11.39", "H -3.70 7.41 11.41", "H -4.59 6.78 12.83", "H -2.57 3.52 10.68", "H -2.04 5.03 11.44", "H -3.56 2.70 12.78", "H -3.21 4.21 13.62", "H -1.05 2.43 12.37", "H -0.78 3.86 13.37", "H -1.95 2.66 15.32", "H -0.50 1.80 14.77", "H -2.11 1.22 14.28"]}, "run_times": ["rev-vdW-DF2 relaxation of a molecule in VASP, with the learned potential PET-MAD-S choosing the steps, 4 runs (31 atoms): 263 to 441 s each on 32 vCPUs (AMD EPYC, Intel Xeon).", "single points of a molecule in VASP, in rev-vdW-DF2, optB88-vdW, BEEF-vdW (31 atoms): 317 s on 32 vCPUs (AMD EPYC).", "single points of a molecule in VASP, in r²SCAN+rVV10 (31 atoms): 409 s on 32 vCPUs (AMD EPYC).", "rev-vdW-DF2 relaxation of a molecule in VASP, with the learned potential PET-MAD-S choosing the steps (10 atoms): 458 s on 8 vCPUs (AMD EPYC).", "single points of a molecule in VASP, in rev-vdW-DF2, optB88-vdW, BEEF-vdW (10 atoms): 708 s on 8 vCPUs (AMD EPYC).", "single points of a molecule in VASP, in r²SCAN+rVV10 (10 atoms): 599 s on 8 vCPUs (AMD EPYC).", "search over packings with the learned potential PET-MAD-S and D3 (71 atoms): 381 s on 16 vCPUs (AMD EPYC).", "rev-vdW-DF2 relaxation in VASP, with the learned potential PET-MAD-S choosing the steps, 3 runs (71 atoms): 260 to 464 s each on 32 vCPUs (AMD EPYC, Intel Xeon).", "rev-vdW-DF2 relaxation in VASP, with the learned potential PET-MAD-S choosing the steps, 2 runs (50 atoms): 365 to 555 s each on 16 vCPUs (AMD EPYC, Intel Xeon).", "single points in VASP, in rev-vdW-DF2, optB88-vdW, BEEF-vdW (71 atoms): 375 s on 32 vCPUs (AMD EPYC).", "single points in VASP, in r²SCAN+rVV10, 2 runs (50 to 71 atoms): 467 to 474 s each on 32 vCPUs (AMD EPYC).", "single points in VASP, in rev-vdW-DF2, with spin (71 atoms): 687 s on 32 vCPUs (AMD EPYC).", "single points in VASP, in rev-vdW-DF2, optB88-vdW, BEEF-vdW (50 atoms): 717 s on 16 vCPUs (AMD EPYC)."]}